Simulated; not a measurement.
{"formula": "Ra3MnThS6", "space_group": "R-3c", "property": "magnetic ground state among collinear orders", "method": {"name": "r²SCAN+rVV10", "program": "dft", "known_error": "On insulators without a U in our tests, it told rightly whether a magnet has a net moment or is an antiferromagnet in 124 of 135, missed measured ordered moments by 0.4 μB on average, and gave an order to 9 of 22 that really have none."}, "notes": ["The moments are spins alone, and a site's is that within a sphere whose radius is about 0.4 of its atom's shortest bond.", "The values with spin–orbit coupling rest on a further run, with no atom moved and the spins started along c. All the others leave it out.", "Nearly all the compounds of Ra from which the hull is built are copies of like elements' compounds, so a missing competing phase is likelier than usual.", "Without a U, the gap in r²SCAN+rVV10 of a compound with moments on an open d shell can be several times too narrow."], "caution": "Some of these results are doubtful; see the notes after them.", "structure": {"cell": {"a": 12.376, "c": 13.948}, "sites": [["Ra", "18e", 0.3794, 0, 0.25], ["Mn", "6b", 0, 0, 0], ["Th", "6a", 0, 0, 0.25], ["S", "36f", 0.0257, 0.1789, 0.3838]], "relaxed_in": "r²SCAN+rVV10", "starting_structure": "a guess, made by putting other elements into another crystal's structure, with its cell estimated from like compounds, by learned potentials and a fit to DFT's volumes"}, "values": {"magnetic_order": "antiferromagnetic", "kind_of_order_is_decided_in_this_method": true, "net_moment_μB_per_formula_unit": 0.0, "site_moments_μB": {"Mn": [4.37, -4.37]}, "with_spin_orbit": {"sizes_of_spin_moments_μB": {"Mn": 4.36}}, "without_it_on_the_same_k_points": {"sizes_of_spin_moments_μB": {"Mn": 4.37}}, "list_of_orders": [{"order": "the ground state's order (spins opposed in all of the Mn–Mn pairs at 6.97 Å and 1/3 at 7.51 Å)", "energy_meV_per_magnetic_atom": -3.8}, {"order": "spins opposed in all of the Mn–Mn pairs at 6.97 Å and all at 7.51 Å", "energy_meV_per_magnetic_atom": -3.0}, {"order": "spins opposed in half of the Mn–Mn pairs at 6.97 Å and half at 7.51 Å", "energy_meV_per_magnetic_atom": -2.3}, {"order": "spins opposed in none of the Mn–Mn pairs at 6.97 Å and 2/3 at 7.51 Å", "energy_meV_per_magnetic_atom": -2.1}, {"order": "parallel spins", "energy_meV_per_magnetic_atom": 0}]}, "ground_state": {"method": "r²SCAN+rVV10", "program": "dft", "energy_above_hull_meV_per_atom": 0}, "notes_on_the_results": {"notes": ["By their coarse meshes of k-points, the list's energies can be several meV off.", "Spins are opposed in all of the Mn–Mn pairs at 6.97 Å and in 1/3 at 7.51 Å. The spins form alternating (012) layers, 5.8 Å apart. With its spins parallel, the net moment is 5.00 μB per formula unit, which counts the spin outside the spheres too.", "This is the lowest state found from five collinear starts. The list's distances and energies, per Mn, are from rougher runs with fewer k-points, on the structure relaxed from parallel spins. With the full k-points, and relaxed only where that promised a gain, this state lies 3.8 meV per Mn below parallel spins. Relaxing this order promised next to no gain, so its structure is the one to which the parallel start relaxed. In rougher runs, whose k-points may differ, another magnetic order lies only 1.7 meV per Mn above the one that is given, and has a gap in r²SCAN+rVV10 that is about 0.3 eV narrower."]}}